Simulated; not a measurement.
{"title": "A molecule breaks one of a surface atom's bonds (the etchant: HF; the proton's relay: none; the surface: Ge(111), with one Cl on each top Ge atom; the site: 1; the bond: to *Ge (a back bond); the atom's end groups: Cl₂; the atom's bonds to the solid: 2; the earlier steps: 1 × Cl₂)", "sort": "a molecule breaks one of a surface atom's bonds", "series": [{"series": "A molecule breaks one of a surface atom's bonds (the proton's relay: none; the surface: Ge(111), with one Cl on each top Ge atom; the site: 1; the bond: to *Ge (a back bond); the atom's end groups: Cl₂; the atom's bonds to the solid: 2; the earlier steps: 1 × Cl₂)", "what_changes": "the etchant", "here": "HF"}, {"series": "A molecule breaks one of a surface atom's bonds (the etchant: HF; the proton's relay: none; the atom's end groups: Cl₂; the atom's bonds to the solid: 2; the earlier steps: 1 × Cl₂; the kind of bond: one to the solid)", "what_changes": "the surface and its site", "here": "Ge(111), with one Cl on each top Ge atom; site 1; (*Ge)₂GeCl₂; bond to *Ge (a back bond)"}, {"series": "A molecule breaks one of a surface atom's bonds (the etchant: HF; the proton's relay: none; the surface: Ge(111), with one Cl on each top Ge atom; the site: 1; the atom's end groups at first: Cl; the kind of bond: one to the solid; the earlier steps' gas: Cl₂)", "what_changes": "the number of earlier steps on that atom", "here": "1, (*Ge)₂GeCl₂, bond to *Ge (a back bond)"}], "method": "The structures were to be converged with r²SCAN+rVV10 on a slab, in VASP 6.6.1, after any search for them with a learned potential.", "no_result": "The step wasn't searched, since the product of the earlier step (*Ge)₃GeCl + Cl₂(g) → (*Ge)₂GeCl₂ + *GeCl rearranged as it relaxed. ", "run_times": ["search for the lowest product with the learned potential PET-MAD and D3(BJ), 2 runs (74 atoms): 146 to 194 s each on 16 vCPUs (Intel Xeon).", "r²SCAN+rVV10 relaxation in VASP, with the learned potential PET-MAD choosing the steps, 3 runs (72 to 74 atoms): 608 to 1,222 s each on 16 vCPUs (AMD EPYC, Intel Xeon).", "r²SCAN+rVV10 single point in VASP, after a rough start in RPBE, 3 runs (72 to 74 atoms): 305 to 633 s each on 32 vCPUs (AMD EPYC).", "r²SCAN+rVV10 relaxation of a molecule in VASP, with the learned potential PET-MAD choosing the steps (2 atoms): 92 s on 8 vCPUs (AMD EPYC).", "r²SCAN+rVV10 single point of a molecule in VASP, after a rough start in RPBE (2 atoms): 130 s on 8 vCPUs (AMD EPYC)."]}